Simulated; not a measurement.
{"series": "Adsorption of GaMe3 on fluorinated SiO₂", "what_changes": "its form and face", "about": "These values are gathered from the members' own records, and the series may have further members that aren't given here. A pair of members is compared in the methods that have both. The methods disagree on it if two put it in opposite orders, each by more than any stated margin, and it's otherwise too close to tell if one is within that margin. Signs are counted likewise. A percentage is null where the mean size is within the margin. Agreement between methods doesn't show that they're right.", "quantities": [{"quantity": "adsorption energy, in eV", "methods_and_checks": ["Plane-wave PAW DFT, with one adsorbate in a periodic slab's cell. A learned potential proposed the poses, r²SCAN+rVV10 relaxed the best, and the other functionals took its lowest structure, which they relaxed again on metals and left as it was elsewhere, so another form may be lower in them. Each value is for the lowest structure found in which the adsorbate stays whole, counted from the clean slab and the free adsorbate, and is negative for binding. A member that reacted in every start, or in effect in its lowest structure, is missing. Reactions weren't searched for and no barrier was calculated, so a member with no remark on a lower product may be only metastable too. Members can also differ in their cell, as each one's coverage shows, and unlike surfaces in their slab's thickness and in how fully they're ended."], "members": [{"member": "α-quartz SiO₂(0001) with 9.7 F per nm²", "note": "0.7 per nm²; no bond to the surface; its class is unchecked against measurements", "r²SCAN+rVV10": -0.37, "rev-vdW-DF2": -0.27, "RPBE-D3": -0.26, "HSE06-D3": -0.36, "ωB97M-V": -0.36}, {"member": "α-cristobalite SiO₂(101) with 4.9 F per nm²", "note": "0.6 per nm²; no bond to the surface; its class is unchecked against measurements", "r²SCAN+rVV10": -0.46, "rev-vdW-DF2": -0.35, "RPBE-D3": -0.36, "HSE06-D3": -0.47, "ωB97M-V": -0.46}, {"member": "amorphous SiO₂ with 4.1 F per nm²", "note": "0.7 per nm²; no bond to the surface, reaching below the outermost atoms; counted from a metastable form of the clean slab; its class is unchecked against measurements", "r²SCAN+rVV10": -0.56, "rev-vdW-DF2": -0.44, "RPBE-D3": -0.48, "HSE06-D3": -0.62, "ωB97M-V": -0.59}], "agreement": {"margin": 0.05, "all methods": {"on_each_member's_sign": {"agree": 3, "disagree": 0}, "on_each_pair's_order": {"agree": 3, "disagree": 0}}, "rev-vdW-DF2 against r²SCAN+rVV10": {"on_each_member's_sign": {"agree": 3, "disagree": 0}, "on_each_pair's_order": {"agree": 3, "disagree": 0}, "mean_difference": 0.11, "mean_absolute_difference_as_percent_of_the_mean_size": 23.7, "mean_absolute_difference_in_changes_between_members_as_percent_of_their_mean_size": 10.5}, "RPBE-D3 against r²SCAN+rVV10": {"on_each_member's_sign": {"agree": 3, "disagree": 0}, "on_each_pair's_order": {"agree": 3, "disagree": 0}, "mean_difference": 0.0967, "mean_absolute_difference_as_percent_of_the_mean_size": 20.9, "mean_absolute_difference_in_changes_between_members_as_percent_of_their_mean_size": 15.8}, "HSE06-D3 against r²SCAN+rVV10": {"on_each_member's_sign": {"agree": 3, "disagree": 0}, "on_each_pair's_order": {"agree": 3, "disagree": 0}, "mean_difference": -0.02, "mean_absolute_difference_as_percent_of_the_mean_size": 5.8, "mean_absolute_difference_in_changes_between_members_as_percent_of_their_mean_size": 36.8}, "ωB97M-V against r²SCAN+rVV10": {"on_each_member's_sign": {"agree": 3, "disagree": 0}, "on_each_pair's_order": {"agree": 3, "disagree": 0}, "mean_difference": -0.00667, "mean_absolute_difference_as_percent_of_the_mean_size": 2.9, "mean_absolute_difference_in_changes_between_members_as_percent_of_their_mean_size": 21.1}}}]}